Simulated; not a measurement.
{"series": "Adsorption of MeSH on α-Al₂O₃(0001)", "what_changes": "how the surface is ended", "about": "These values are gathered from the members' own records, and the series may have further members that aren't given here. A pair of members is compared in the methods that have both. The methods disagree on it if two put it in opposite orders, each by more than any stated margin, and it's otherwise too close to tell if one is within that margin. Signs are counted likewise. A percentage is null where the mean size is within the margin. Agreement between methods doesn't show that they're right.", "quantities": [{"quantity": "adsorption energy, in eV", "methods_and_checks": ["Plane-wave PAW DFT, with one adsorbate in a periodic slab's cell. A learned potential proposed the poses, r²SCAN+rVV10 relaxed the best, and the other functionals took its lowest structure, which they relaxed again on metals and left as it was elsewhere, so another form may be lower in them. Each value is for the lowest structure found in which the adsorbate stays whole, counted from the clean slab and the free adsorbate, and is negative for binding. A member that reacted in every start, or in effect in its lowest structure, is missing. Reactions weren't searched for and no barrier was calculated, so a member with no remark on a lower product may be only metastable too. Members can also differ in their cell, as each one's coverage shows, and unlike surfaces in their slab's thickness and in how fully they're ended."], "members": [{"member": "bare α-Al₂O₃(0001)", "note": "0.7 per nm²; S bonded to the surface's Al at 2.40 Å; its class is unchecked against measurements", "r²SCAN+rVV10": -1.33, "rev-vdW-DF2": -1.21, "RPBE-D3": -1.23, "HSE06-D3": -1.43, "ωB97M-V": -1.28}, {"member": "fluorinated α-Al₂O₃(0001), with 15.3 bridging F per nm²", "note": "0.7 per nm²; no bond to the surface; its class is unchecked against measurements", "r²SCAN+rVV10": -0.23, "rev-vdW-DF2": -0.2, "RPBE-D3": -0.23, "HSE06-D3": -0.29, "ωB97M-V": -0.25}, {"member": "hydroxylated α-Al₂O₃(0001), with 15.3 bridging OH per nm²", "note": "0.7 per nm²; hydrogen-bonded; its class is unchecked against measurements", "r²SCAN+rVV10": -0.49, "rev-vdW-DF2": -0.45, "RPBE-D3": -0.53, "HSE06-D3": -0.54, "ωB97M-V": -0.46}], "agreement": {"margin": 0.05, "all methods": {"on_each_member's_sign": {"agree": 3, "disagree": 0}, "on_each_pair's_order": {"agree": 3, "disagree": 0}}, "rev-vdW-DF2 against r²SCAN+rVV10": {"on_each_member's_sign": {"agree": 3, "disagree": 0}, "on_each_pair's_order": {"agree": 3, "disagree": 0}, "mean_difference": 0.0633, "mean_absolute_difference_as_percent_of_the_mean_size": 9.3, "mean_absolute_difference_in_changes_between_members_as_percent_of_their_mean_size": 8.2}, "RPBE-D3 against r²SCAN+rVV10": {"on_each_member's_sign": {"agree": 3, "disagree": 0}, "on_each_pair's_order": {"agree": 3, "disagree": 0}, "mean_difference": 0.02, "mean_absolute_difference_as_percent_of_the_mean_size": 6.8, "mean_absolute_difference_in_changes_between_members_as_percent_of_their_mean_size": 12.7}, "HSE06-D3 against r²SCAN+rVV10": {"on_each_member's_sign": {"agree": 3, "disagree": 0}, "on_each_pair's_order": {"agree": 3, "disagree": 0}, "mean_difference": -0.07, "mean_absolute_difference_as_percent_of_the_mean_size": 10.2, "mean_absolute_difference_in_changes_between_members_as_percent_of_their_mean_size": 4.5}, "ωB97M-V against r²SCAN+rVV10": {"on_each_member's_sign": {"agree": 3, "disagree": 0}, "on_each_pair's_order": {"agree": 3, "disagree": 0}, "mean_difference": 0.02, "mean_absolute_difference_as_percent_of_the_mean_size": 4.9, "mean_absolute_difference_in_changes_between_members_as_percent_of_their_mean_size": 6.4}}}]}